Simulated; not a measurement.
{"property": "segregation of a dopant, solute or vacancy to a planar fault", "host": "Ag", "host_structure": "fcc", "fault": "top of the slip by 1/6[1 1 -2] on (1 1 1)", "guest": "Re on a site of Ag", "series": ["Guests on sites of Ag at the top of the slip by 1/6[1 1 -2] on (1 1 1) in fcc Ag"], "definition": "A segregation energy is that of the cell with the guest at a site, less that with it at the reference, 10.7 Å from the fault's middle. A negative one means that the fault binds the guest. The crystal has slipped by 0.52 of the vector, where its energy is highest, so a negative one lowers the barrier to slip.", "method": "r²SCAN, with plane waves and PAW, in a fixed periodic cell of 108 sites, in which the faults lie 21 Å apart and the guest 10.1 Å from its images. The learned potential PET-MAD, which knows no charge, relaxed 15 starts, with the guest or its neighbours pushed off each site. r²SCAN relaxed every atom, from each ideal site, keeping each start's symmetry, with each atomic plane's centre held sideways. The plane waves faded out smoothly about a cutoff of 420 eV, with Gaussian smearing of 0.2 eV, and energies are taken to zero width. It was relaxed on 4×4×1 k-points, and its energy is on 6×6×2. The DFT code's search for lower electronic states ran on each final structure, on the coarser mesh, and included magnetic ones. PBEsol and RPBE repeated the main sites as single points on r²SCAN's structures, at 330 and 330 eV. The structures were scaled by 0.988 for PBEsol and 1.026 for RPBE, which brings the pure host to that functional's own volume. There is no spin–orbit coupling, and no vibration or temperature. Neighbours are listed out to 3.54 Å, or to 1.22 times the nearest one's distance if that is more.", "known_errors": "These segregation energies haven't been checked against measurements. Wider or longer cells, or denser k-meshes, moved the energies of ten substitutional solutes in nonmagnetic elemental metals by 0.005 eV (5%) on average, and at most by 0.02. Larger cells weren't tried in compounds. A search with three times the starts and no symmetry changed one of 13 cases drawn at random, none of them an interstitial, by over 0.01 eV. That was Ni in TiN, by 0.06, which can leave its site in several directions. A metal's expansion is an estimate, corrected by the finer mesh's stress and a guessed stiffness, and can differ by 0.05 Å from its relaxed structure's.", "doubts": ["Some of these results are doubtful; see the notes after them."], "segregation_energy_on_the_site_nearest_the_fault's_middle_eV": {"r2SCAN": 0.072, "PBEsol": 0.129, "RPBE": 0.076}, "agreement": "The methods agree on the sign. They span 0.057, or 62% of their mean size.", "lowest_site_near_the_fault": {"height_ang": -5.96, "segregation_energy_eV": {"r2SCAN": 0.003, "PBEsol": 0.004, "RPBE": 0.001}}, "sites": [{"height_ang": -1.22, "segregation_energy_eV": {"r2SCAN": 0.072, "PBEsol": 0.129, "RPBE": 0.076}, "r2SCAN": {"without_the_guest": {"neighbours_ang": "2 Ag at 2.839, 9 Ag at 2.904, 1 Ag at 3.479, 1 Ag at 3.527", "bader_charge_e": 0.0}, "neighbours_ang": "2 Ag at 2.815, 2 Ag at 2.867, 6 Ag at 2.884, 1 Ag at 2.893, 1 Ag at 3.487, 1 Ag at 3.504", "move_off_the_site_ang": 0.01, "bader_charge_e": 0.2, "moment_muB": 2.31, "segregation_on_the_coarser_mesh_eV": 0.065}}, {"height_ang": -3.59, "segregation_energy_eV": {"r2SCAN": 0.013, "PBEsol": 0.028, "RPBE": 0.01}, "r2SCAN": {"without_the_guest": {"neighbours_ang": "12 Ag at 2.903", "bader_charge_e": 0.0}, "neighbours_ang": "12 Ag at 2.879", "move_off_the_site_ang": 0.0, "bader_charge_e": 0.2, "moment_muB": 2.19, "segregation_on_the_coarser_mesh_eV": 0.015}}, {"height_ang": -5.96, "segregation_energy_eV": {"r2SCAN": 0.003, "PBEsol": 0.004, "RPBE": 0.001}, "r2SCAN": {"without_the_guest": {"neighbours_ang": "12 Ag at 2.903", "bader_charge_e": 0.0}, "neighbours_ang": "12 Ag at 2.879", "move_off_the_site_ang": 0.0, "bader_charge_e": 0.19, "moment_muB": 2.16, "segregation_on_the_coarser_mesh_eV": 0.01}}, {"height_ang": -8.33, "segregation_energy_eV": {"r2SCAN": 0.002}, "r2SCAN": {"without_the_guest": {"neighbours_ang": "12 Ag at 2.903", "bader_charge_e": 0.0}, "neighbours_ang": "12 Ag at 2.879", "move_off_the_site_ang": 0.0, "bader_charge_e": 0.19, "moment_muB": 2.17, "segregation_on_the_coarser_mesh_eV": 0.004}}, {"height_ang": -10.7, "role": "the reference", "stands_at_eV": 0.0, "r2SCAN": {"without_the_guest": {"neighbours_ang": "12 Ag at 2.903", "bader_charge_e": 0.0}, "neighbours_ang": "12 Ag at 2.879", "move_off_the_site_ang": 0.0, "bader_charge_e": 0.19, "moment_muB": 2.17}}], "change_in_the_fault's_energy_for_each_percent_of_those_sites_mJ_per_m2": {"about": "It's an estimate for dilute guests spread at random, with no segregation. One part sums the energies on the 6 atomic planes of Ag nearest the fault, and is uncertain by about 0.7, from the reference alone. The other is from the fault's own stress, as each per cent changes the lattice by −0.036%, taken as alike along all axes.", "r2SCAN": 3.6, "its_parts": {"from_the_sites": 3.9, "from_the_lattice": -0.3}}, "relaxation_volume_at_the_reference_from_the_cell's_pressure_r2SCAN_ang3": -1.9, "clean_fault_r2SCAN": {"energy_mJ_per_m2": 103, "expansion_along_the_normal_ang": 0.07, "volume_for_each_site_ang3": 17.36}, "perfect_crystal_r2SCAN": {"space_group": "Fm-3m (225)", "unstrained_cell_to_which_the_indices_refer": {"a_ang": 4.105, "b_ang": 4.105, "c_ang": 4.105, "alpha": 90.0, "beta": 90.0, "gamma": 90.0}, "bulk_modulus_at_fixed_shape_and_sites_GPa": 103}, "structures_r2SCAN": {"about": "The atoms are those nearest the guest, in Å from it, with z along the fault's normal.", "cell_ang": [[8.708, -5.028, 0.0], [0.0, 10.055, 0.0], [0.755, 0.436, 21.407]], "at_a_height_of_-1.22_ang": ["Re 0.000 0.000 0.000", "Ag 0.733 -1.244 2.417", "Ag -0.711 1.256 2.417", "Ag 1.423 2.489 -0.002", "Ag 2.867 -0.012 -0.002", "Ag 1.427 -2.505 -0.008", "Ag -1.456 2.489 -0.008", "Ag 1.427 -0.840 -2.361", "Ag -0.014 1.656 -2.361", "Ag -1.447 -2.497 -0.001", "Ag -2.886 -0.004 -0.001", "Ag -1.450 -0.837 -2.359", "Ag -2.159 -1.246 2.438", "Ag 2.187 1.263 2.428", "Ag 2.902 1.675 -2.380", "Ag -0.012 -3.371 -2.382", "Ag -2.926 1.675 -2.382", "Ag -0.706 -3.762 2.437", "Ag -3.611 1.270 2.437", "Ag 3.648 -1.249 2.439", "Ag 0.742 3.784 2.439", "Ag -0.707 -0.408 4.805", "Ag 2.199 -3.760 2.429", "Ag -2.157 3.784 2.429", "Ag 4.337 2.504 -0.001", "Ag -0.016 5.021 -0.003", "Ag 4.340 -2.524 -0.003", "Ag 1.440 0.832 -4.741", "Ag 2.887 -3.359 -2.373", "Ag -1.466 4.180 -2.373"], "at_the_reference": ["Re 0.000 0.000 0.000", "Ag 1.439 0.831 2.350", "Ag -1.439 -0.831 -2.350", "Ag 0.000 -1.663 2.349", "Ag 1.440 -0.831 -2.349", "Ag -1.440 0.831 2.349", "Ag 0.000 1.663 -2.349", "Ag 1.440 -2.493 0.000", "Ag -1.440 2.493 0.000", "Ag 1.441 2.494 0.000", "Ag 2.880 0.001 0.000", "Ag -1.441 -2.494 0.000", "Ag -2.880 -0.001 0.000", "Ag 0.000 -3.367 -2.377", "Ag 2.916 -1.683 2.377", "Ag -2.916 1.683 -2.377", "Ag 0.000 3.367 2.377", "Ag 2.915 1.683 -2.378", "Ag -2.915 -1.683 2.378", "Ag 1.452 -0.839 4.734", "Ag 0.001 -1.677 -4.734", "Ag -0.001 1.677 4.734", "Ag -1.452 0.839 -4.734", "Ag 1.452 0.838 -4.735", "Ag 2.897 3.352 2.366", "Ag -4.351 -0.833 -2.366", "Ag 4.351 0.833 2.366", "Ag -2.897 -3.352 -2.366", "Ag -1.452 -0.838 4.735", "Ag 1.454 -4.185 2.367"]}, "notes_on_the_results": {"doubts": ["In PBEsol the largest moments at the main sites are 0, 0.47, 0 and 0 μB, unlike r²SCAN's, so its energies are of another magnetic state."]}, "run_times": ["r²SCAN relaxation of the perfect crystal, in the DFT code (1 atoms): 11 s on 8 vCPUs (AMD EPYC).", "r²SCAN single points of the perfect crystal, in the DFT code (9 atoms): 43 s on 8 vCPUs (AMD EPYC).", "r²SCAN relaxations and single points along a slip, in the DFT code, 2 runs (9 atoms): 97 to 761 s each on 16 vCPUs (AMD EPYC).", "a search of a guest's sites and forms on the learned potential PET-MAD (108 atoms): 33 s on 16 vCPUs (Intel Xeon).", "r²SCAN runs of the wide cell without a guest, in the DFT code, 2 runs (108 atoms): 76 to 490 s each on 16 vCPUs (AMD EPYC).", "r²SCAN relaxation and single point of a guest at one site, in the DFT code, 5 runs (108 atoms): 3,021 to 3,711 s each on 16 vCPUs (AMD EPYC).", "PBEsol search for the perfect crystal's volume, in the DFT code (1 atoms): 5 s on 8 vCPUs (AMD EPYC).", "PBEsol single points on r²SCAN's structures, in the DFT code, 4 runs (108 atoms): 675 to 1,396 s each on 16 vCPUs (AMD EPYC).", "RPBE search for the perfect crystal's volume, in the DFT code (1 atoms): 6 s on 8 vCPUs (AMD EPYC).", "RPBE single points on r²SCAN's structures, in the DFT code, 4 runs (108 atoms): 357 to 633 s each on 16 vCPUs (AMD EPYC)."]}